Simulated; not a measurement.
{"formula": "La3YRu8P8", "space_group": "P4/mmm", "property": "orbital make-up of the electronic states", "method": {"name": "r²SCAN, with Löwdin's projections of the states", "program": "our DFT code", "known_error": "In our tests on 61 crystals, our DFT code and VASP agreed within 0.05 eV on a centre and 1 point on a share nine times in ten, but another choice of orbitals often changes a share by 10 to 60% of itself, and typically moves a centre by 0.1 eV, or by 0.3 for an early metal's d and 0.7 for a metal's p."}, "notes": ["Our DFT code projects the states on free atoms' orbitals, made orthogonal by Löwdin's method, and our own script averages over energy, so counts and shares are approximate.", "A shell's centre is the mean energy of the middle 80% of its filled states, over all its element's atoms, and its marks are the means around their 10% and 90% points. Its count includes its share of the bonds, so a formally empty shell has one too.", "Energies are from the Fermi level, and states are counted down to −12 eV, or −17 for La 5d, Y 4d and P 3p. A shell may have gaps between its marks, so its centre is a mean and needn't be a level. Weight in a distant band can pull a mark far out, and the centre too.", "Densities of states are of both spins, and are converged to about 5%, except beside narrow peaks and in dips. Those at the Fermi level are averaged over about 0.1 eV, so beside a steep edge they take in its tail.", "The rest of the states lies in shells that aren't named, such as most elements' outer s, or in no orbital, as between the atoms. Most metals' empty p shells aren't projected on, so their neighbours' counts and shares take in part of that weight.", "The d shells of La and Y are wide enough to take in part of the neighbours' states, so their weight in the filled states and at the Fermi level can be too high.", "The f shell of La is empty in the free atom, so its count is mixed in from other states, and its weight in the filled states and at the Fermi level depends much on the projection."], "structure": {"cell": {"a": 4.026, "c": 21.266}, "sites": [["La", "1a", 0, 0, 0], ["La", "2h", 0.5, 0.5, 0.2591], ["Y", "1b", 0, 0, 0.5], ["Ru", "4i", 0, 0.5, 0.129], ["Ru", "4i", 0, 0.5, 0.388], ["P", "2g", 0, 0, 0.183], ["P", "2g", 0, 0, 0.3328], ["P", "2h", 0.5, 0.5, 0.0752], ["P", "2h", 0.5, 0.5, 0.4425]], "relaxed_in": "r²SCAN", "starting_structure": "a guess, made by putting other elements into another crystal's structure, and relaxing or resizing it with learned potentials"}, "values": {"filled_shells": {"La 5d": {"electrons_per_atom": 2.1, "centre_eV": -2.99, "lower_mark_eV": null, "upper_mark_eV": -0.3}, "La 4f": {"electrons_per_atom": 0.2, "centre_eV": -1.88, "lower_mark_eV": -5.5, "upper_mark_eV": -0.2}, "Y 4d": {"electrons_per_atom": 2.1, "centre_eV": -3.34, "lower_mark_eV": null, "upper_mark_eV": -0.5}, "Ru 4d": {"electrons_per_atom": 7.4, "centre_eV": -3.23, "lower_mark_eV": -6.1, "upper_mark_eV": -1.1}, "P 3p": {"electrons_per_atom": 3.4, "centre_eV": -4.97, "lower_mark_eV": -6.7, "upper_mark_eV": -2.1}}, "states_at_the_fermi_level_per_eV_per_atom": 0.44, "mean_states_per_eV_per_atom_in_ranges_from_the_fermi_level": {"−1.5 to 0 eV": 0.56, "−0.3 to 0 eV": 0.4, "0 to 0.3 eV": 0.43, "0 to 1.5 eV": 0.62}, "shares_at_the_fermi_level_percent": {"Ru 4d": 38, "La 5d": 24, "P 3p": 17, "La 4f": 5, "Y 4d": 4, "the rest": 13}, "states_at_the_fermi_level_per_eV_per_atom_of_its_element": {"La 5d": 0.7, "La 4f": 0.13, "Y 4d": 0.37, "Ru 4d": 0.41, "P 3p": 0.19}}, "ground_state": {"method": "r²SCAN", "program": "our DFT code", "energy_above_hull_meV_per_atom": 0, "magnetic_order": "none"}, "notes_on_the_results": {"notes": ["Part of La 5d lies far down, among the s bands, which pull its lower mark down to −8.6 eV, so that isn't given as a value.", "Part of Y 4d lies far down, among the s bands, which pull its lower mark down to −9.5 eV, so that isn't given as a value.", "Within 1.5 eV of the Fermi level the density of states, per eV and atom and averaged over about 0.1 eV, is highest (1.14) at +1.45 eV. Within 1.5 eV of the Fermi level it is lowest (0.36) at +0.45 eV."]}, "run_times": {"this_property": ["Our DFT code, r²SCAN single point with density of states (20 atoms, 243 k-points, 1,024-point k-mesh for the density of states): 59 s on 16 vCPUs (AMD EPYC)."]}}